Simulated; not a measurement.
{"formula": "Fr2ZrTe3O12", "space_group": "R-3m", "property": "band gap", "method": {"name": "HSE06, without phonons or spin–orbit coupling, but for the values that name the coupling", "program": "dft", "known_error": "In our tests on 150 semiconductors to which it gave 1 to 4 eV, HSE06 missed the measured gap by 0.3 eV on average, and was up to about 1 eV too narrow in ionic ones."}, "notes": ["HSE06's band edges were sought on its k-mesh, at points where the ground state's bands lie at or near their edges, and where its own levels pointed to a narrower gap. So a place that symmetry doesn't fix is usually taken from those bands, and is only rough.", "The change that spin–orbit coupling makes to the gap is from HSE06 made self-consistent with it.", "Coordinates of k are in the reciprocal axes of the conventional cell.", "The remaining notes are on the crystal's structure and ground state.", "Nearly all the compounds of Fr from which the hull is built are copies of like elements' compounds, so a missing competing phase is likelier than usual."], "values": {"band_gap_eV": 3.45, "gap_type": "indirect", "valence_top_at": "near k = (0.14, 0.06, 1.46)", "conduction_bottom_at": "Γ", "least_direct_gap_eV": 3.94, "least_direct_gap_at": "Γ", "band_gap_with_spin_orbit_eV": 3.46, "least_direct_gap_with_spin_orbit_eV": 3.91}, "structure": {"cell": {"a": 7.274, "c": 18.352}, "sites": [["Fr", "6c", 0, 0, 0.3739], ["Zr", "3a", 0, 0, 0], ["Te", "9d", 0.5, 0, 0.5], ["O", "18h", 0.13, 0.87, 0.1878], ["O", "18h", 0.1327, 0.8673, 0.9327]], "relaxed_in": "r²SCAN", "starting_structure": "a guess, made by putting other elements into another crystal's structure, with its cell estimated from like compounds, by learned potentials and a fit to DFT's volumes"}, "ground_state": {"method": "r²SCAN", "program": "dft", "energy_above_hull_meV_per_atom": 0, "band_gap_eV": 2.43, "band_gap_with_spin_orbit_eV": 2.44, "magnetic_order": "none"}, "run_times": {"this_property": ["HSE06 single point with band energies (18 atoms, 50 k-points, bands at 3 k-points): 47 s on 32 vCPUs (Intel Xeon).", "HSE06 single point with band energies (18 atoms, 16 k-points, bands at 1 k-point): 19 s on 16 vCPUs (Intel Xeon).", "HSE06+SOC single point with band energies (18 atoms, 16 k-points, bands at 1 k-point): 4.9 min on 32 vCPUs (Intel Xeon).", "Together these used 3.1 vCPU-hours."]}}